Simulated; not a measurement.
{"reaction": "RhCl3 + SiF4 → RhCl2F + SiClF3", "what": "Exchange of ligands in the gas: Cl on Rh changes places with F on the Si of SiF4.", "about": "One reaction of two uncharged molecules in the gas. The first is a precursor for atomic layer or chemical vapour deposition, a fragment of one or the product of its earlier exchanges, and the other a co-reactant, etchant, by-product or radical that it may meet. Such reactions run where doses overlap, and are only analogues of those on a surface. The reaction was listed by rule, so the same pair may react faster in another way, and its molecules may never have been made. Each is taken as a monomer, though some, such as BH3 and many of Al's, dimerise. Formulas show which atoms are joined, and no multiple bonds.", "method": {"program": "PySCF 2.15.1, in Gaussian basis sets with density fitting. Elements beyond Kr have scalar-relativistic core potentials, and lighter ones no relativity.", "search": "The learned potential OrbMol-v2 searched each molecule's shapes, conformers and spins. It sought the path from random guesses with the bonds half made, and by drawing the free molecules together, and followed each saddle down on both sides. Isomers of one complex are taken to interconvert freely.", "structures": "The lowest few forms of each molecule and the lowest path's saddles were relaxed in ωB97X-D3(BJ), in def2-TZVP with def2-SVP on C and H. So were that path's intermediates, and the reactants' complex and the deepest one where the potential binds them by over 34 kJ/mol, in one whole spin. That functional also gave the harmonic vibrations (by finite differences), the dipoles, the Mayer bond orders and the Hirshfeld charges, whose free atoms are spherical, spin-restricted Hartree–Fock ones.", "energies": "Single points on those structures in def2-TZVPD, with no counterpoise correction. ωB97M-V is the main method, and each molecule has the spin that is lowest in it. Open shells are unrestricted, and so is a singlet saddle, pair's complex or molecule with a partly filled d shell, where ωB97X-D3(BJ) finds that lower. Those states were tested for stability only in that functional, from which the others start. The d⁰ molecules of Cr, Ru and Os were tested too, unless a doubt says otherwise, but are taken as open shells only where all four functionals prefer that by 8 kJ/mol or more, since exact exchange favours it. Other singlet molecules are restricted and untested. r²SCAN has no exact exchange, and usually puts barriers too low. Spin–orbit coupling is left out, but for the levels of free O, OH and halogen atoms, which are from separate first-order PBE0 runs in our DFT code.", "CCSD(T)": "On restricted Hartree–Fock orbitals with a frozen core, in def2-TZVPP, plus MP2's change on going to def2-QZVPP. It isn't extrapolated to a complete basis. Transition metals' outer s and p shells, and the d shells of Ga to Br and In to I, are correlated in these valence bases with no counterpoise correction, which overbinds their saddles and complexes (by up to 26 kJ/mol, or 39%, in a few tests in MP2).", "thermal_terms": "Ideal gases at 1 bar, of rigid rotors with unscaled harmonic vibrations, each in one conformer. The entropy of modes under about 100 cm⁻¹ is damped by Grimme's formula. All the methods share these terms.", "rates": "Transition-state theory from the free reactants over each saddle, with Eckart's tunnelling. That is in series with their meeting, as hard spheres 5 Å across, and with the products' parting, by detailed balance with such a meeting (or for a single product, with its falling apart at kT/h). They're forward rates, in the limit of high pressure, with any complex in a steady state. An error of 10 kJ/mol changes one eightfold at 300 °C. The shared entropies' error can be tenfold too, and isn't in the spread."}, "known_errors": ["Against measurements on small molecules, ωB97M-V missed three of our five marks. Its reaction enthalpies are off by 7 kJ/mol on average (8%) in 27 cases with no transition metal, which passed, and by 20 (24%) in 14 with one, which missed. Its 16 rates of abstraction are off threefold on average, which passed. Its 12 other rates are off twentyfold, and their changes between like cases by 106%, which missed. The worst are its only two of transition metals: Ti(NMe2)4 with NH3 is ten million times too slow, for no known reason, and Fe(CO)4 with H2, which changes spin, 20,000 times too fast. Its 20 activation energies are off by 7 kJ/mol (42%), which missed. In that order CCSD(T), which lacks that Ti case, is off by 6%, 16%, elevenfold, eightfold and 21%. Four more cases have no calculated rate. Nearly all the rates are of silanes and germanes, and none is of Mo, W, Ru, Rh or Ir, nor of an exchange between centres, a silylation, an addition to an oxo or a transfer of O.", "In 47 random cases with a rate, most of them small, a separate search from other random starts gave one over ten times higher in 1 (2%), by 300,000 times, and over ten times lower in 2.", "DFT refines only the potential's lowest saddle for a stage, unless that fails. "], "molecules": {"RhCl3": {"spin": "singlet", "other_spins_over_it_kJ_mol": {"triplet": {"ωB97M-V": 8.6, "PW6B95-D3(BJ)": -3.1, "PBE0-D3(BJ)": -10.5, "r²SCAN-D4": -22.6}, "quintet": {"ωB97M-V": 30.4, "PW6B95-D3(BJ)": 22.2, "PBE0-D3(BJ)": 11.1, "r²SCAN-D4": -10.9}}, "reacting_bonds": ["Rh–Cl 2.16 Å, order 1.09"], "charges_e": ["Rh +0.47"], "dipole_D": 2.44, "symmetry_number": 3}, "SiF4": {"spin": "singlet", "reacting_bonds": ["Si–F 1.57 Å, order 1.20"], "charges_e": ["Si +0.69"], "dipole_D": 0.0, "symmetry_number": 12}, "RhCl2F": {"spin": "triplet", "other_spins_over_it_kJ_mol": {"singlet": {"ωB97M-V": 15.2, "PW6B95-D3(BJ)": 23.9, "PBE0-D3(BJ)": 32.2, "r²SCAN-D4": 41.1}}, "reacting_bonds": ["Rh–F 1.83 Å, order 0.79"], "charges_e": ["Rh +0.56"], "dipole_D": 1.62, "symmetry_number": 1}, "SiClF3": {"spin": "singlet", "reacting_bonds": ["Si–Cl 2.00 Å, order 1.28"], "charges_e": ["Si +0.59"], "dipole_D": 0.63, "symmetry_number": 3}}, "reaction_enthalpy_at_298_K_kJ_mol": {"ωB97M-V": 114.5, "PW6B95-D3(BJ)": 111.8, "PBE0-D3(BJ)": 101.2, "r²SCAN-D4": 89.7, "CCSD(T)": 123.8, "range": "34.1 kJ/mol, 32% of their mean size", "signs": "agree"}, "of_which_zero_point_kJ_mol": -1.6, "reaction_entropy_at_298_K_J_mol_K": 31.2, "ωB97M-V_reaction_free_energy_at_1_bar_kJ_mol": {"100 °C": 102.6, "200 °C": 98.9, "300 °C": 95.2, "400 °C": 91.4}, "paths": [{"whole_spin": "singlet", "tries": 192, "path": "The lowest found. A lower one may exist.", "stages": [{"saddle_between": "the reactants' complex and an intermediate with both the old and the new bonds, by descents in DFT", "imaginary_mode_cm-1": "67i", "enthalpy_over_the_free_reactants_at_298_K_kJ_mol": {"ωB97M-V": 70.7, "PW6B95-D3(BJ)": 64.0, "PBE0-D3(BJ)": 61.2, "r²SCAN-D4": 45.5, "range": "25.2 kJ/mol, 42% of their mean size", "signs": "agree"}, "of_which_zero_point_kJ_mol": 2.4, "entropy_at_298_K_J_mol_K": -163.5, "parting": ["Rh–Cl 2.30 Å, order 0.66", "Si–F 1.75 Å, order 0.73"], "forming": ["Rh–F 2.07 Å, order 0.27", "Si–Cl 2.32 Å, order 0.66"], "charge_on_the_first_reactants_atoms_e": 0.2, "spin_on_them": 0.02, "structure_Å": "Rh 0.00 0.00 0.00; Cl -1.09 -1.39 -1.24; Cl 1.82 -1.18 -0.16; Cl -1.65 1.59 0.21; F 0.80 1.48 1.21; Si -0.33 2.69 1.78; F -1.51 3.77 1.72; F -0.60 1.94 3.15; F 0.87 3.72 1.79"}], "lowest_complexes_found": [{"what": "the products' complex", "enthalpy_over_the_free_reactants_at_298_K_kJ_mol": {"ωB97M-V": 88.8, "PW6B95-D3(BJ)": 98.9, "PBE0-D3(BJ)": 99.9, "r²SCAN-D4": 92.2, "range": "11.1 kJ/mol, 12% of their mean size", "signs": "agree"}, "entropy_at_298_K_J_mol_K": -138.4, "parting": ["Rh–Cl 2.48 Å, order 0.40", "Si–F 2.54 Å, order 0.12"], "forming": ["Rh–F 1.86 Å, order 0.71", "Si–Cl 2.07 Å, order 0.99"], "charge_on_the_first_reactants_atoms_e": 0.13}]}, {"whole_spin": "triplet", "tries": 192, "path": "The lowest that one search found. A lower one may exist.", "another_search": "Those tries were in two searches, and the other's path is 3.1 powers of ten slower at 300 °C in ωB97M-V.", "stages": [{"no_barrier": "On the potential the free products can fall together into the reactants' complex with no barrier. ωB97X-D3(BJ) single points at 21 places on that approach, from -7 to -129 kJ/mol over those molecules in their lowest spins, show none over 4 kJ/mol, though one between two of them wouldn't show, and that functional and basis tend to bind more than ωB97M-V does."}]}], "rates": {"whole_spin": "triplet", "caution": "Some of these results are doubtful; see the notes after them.", "no_saddle": "The methods enter only by the reaction's free energy, so their agreement says nothing of the rate's error.", "°C": [100, 200, 300, 400], "log10_rate_constant_cm3_per_molecule_and_s": {"ωB97M-V": [-23.9, -20.5, -18.2, -16.6], "PW6B95-D3(BJ)": [-23.6, -20.2, -17.9, -16.3], "PBE0-D3(BJ)": [-22.1, -19.0, -17.0, -15.5], "r²SCAN-D4": [-20.5, -17.7, -15.9, -14.6], "CCSD(T)": [-25.3, -21.5, -19.0, -17.3], "range": [4.8, 3.8, 3.1, 2.7]}, "ωB97M-V_log10_chance_per_collision": [-14.4, -10.9, -8.7, -7.1], "ωB97M-V_limited_at_300_°C_by": "the products' parting, so this is only a ceiling, and the need to line up can make the real rate far lower", "notes_on_the_results": {"caution": ["The other search's path has a saddle, whose enthalpy in ωB97M-V is +86 kJ/mol over the free reactants, and gives a log10 rate constant of -21.3 at 300 °C. The path here may go through as narrow a pass, whose entropy its ceiling leaves out, so the real rate may be as low as that."]}}, "doubts": ["Some of these results are doubtful; see the notes after them."], "notes_on_the_results": {"doubts": ["RhCl3 is lower as a triplet in PW6B95-D3(BJ) (3 kJ/mol) and PBE0-D3(BJ) (10 kJ/mol) and r²SCAN-D4 (23 kJ/mol), but every method's values are for the singlet.", "RhCl3 is lower as a quintet in r²SCAN-D4 (11 kJ/mol), but every method's values are for the singlet.", "CCSD(T) is unsure for RhCl2F, whose T1 diagnostic is 0.059.", "The singlet saddle mixes spins (⟨S²⟩ is 1.00 in ωB97M-V, for 0), so one determinant describes it poorly, and nothing was projected out.", "In DFT the singlet path stops at an intermediate, and the rest of the way wasn't followed, so a higher saddle may have been missed.", "The rate is the triplet path's, which the reactants in their lowest spins can reach only by a change of spin. That crossing wasn't calculated, and can make it far slower.", "The singlet path, which the reactants enter with no crossing, gives a log10 rate constant of -21.2 at 300 °C in ωB97M-V, which is what would remain if they never crossed on the way in.", "The other search's path has a saddle, whose enthalpy in ωB97M-V is +86 kJ/mol over the free reactants, and gives a log10 rate constant of -21.3 at 300 °C. The path here may go through as narrow a pass, whose entropy its ceiling leaves out, so the real rate may be as low as that."]}, "run_times": ["search over shapes, conformers and spins, with the learned potential OrbMol-v2, 4 runs (4 to 5 atoms): 18 to 26 s each on 4 vCPUs (AMD EPYC).", "ωB97X-D3(BJ) relaxations and vibrations, and single points in four functionals, in PySCF, 2 runs (4 atoms): 1,565 to 2,170 s each on 16 vCPUs (AMD EPYC, Intel Xeon).", "ωB97X-D3(BJ) relaxations and vibrations, and single points in four functionals, in PySCF, 2 runs (5 atoms): 58 to 79 s each on 8 vCPUs (AMD EPYC).", "search for a reaction's path, with the learned potential OrbMol-v2, 4 runs (9 atoms): 198 to 471 s each on 16 vCPUs (AMD EPYC).", "ωB97X-D3(BJ) saddle search and vibrations, and single points in four functionals, in PySCF, 2 runs (9 atoms): 5,122 to 11,965 s each on 16 vCPUs (AMD EPYC).", "ωB97X-D3(BJ) relaxation of a complex, its vibrations, and single points in four functionals, in PySCF (9 atoms): 1,545 s on 16 vCPUs (AMD EPYC).", "CCSD(T) in PySCF, with no result as it passed its time limit: 24,004 s on 32 vCPUs (Intel Xeon).", "CCSD(T) in a triple-zeta basis, and MP2 in that and a quadruple-zeta one, in PySCF (9 atoms): 19,057 s on 60 vCPUs (Intel Xeon).", "ωB97X-D3(BJ) single points along a path, in PySCF (9 atoms): 11,082 s on 16 vCPUs (AMD EPYC).", "CCSD(T) in a triple-zeta basis, and MP2 in that and a quadruple-zeta one, in PySCF, 4 runs (4 to 5 atoms): 86 to 1,956 s each on 8 vCPUs (AMD EPYC)."]}